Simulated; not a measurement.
{"material": "I-4 ZnGa₂Te₄(100) on Fd-3m MgAl₂O₄(100)", "family": "junctions of semiconductors and insulators", "design": {"substrate": "MgAl2O4", "film": "ZnGa2Te4", "fit": 1}, "method": "One abrupt interface between two stoichiometric slabs in vacuum, at 0 K, with the film strained to the substrate. Indices are on the axes of each space group's standard setting. Each crystal was relaxed beforehand in r²SCAN+rVV10 in VASP. The learned potential PET-MAD ranked its faces and endings, and with D3 chose the arrangement, and but for magnetic metals and some other magnets set the film's thinning and inner displacements and each slab's far face, which DFT holds as they are. r²SCAN+rVV10 in our DFT code (PAW, 480 eV, dipole correction) relaxed up to 6 Å on each side of the interface, and the same atoms of each slab alone, for up to three pairs of endings. The values are those of the pair with the highest work of separation less the cost of its two cuts, which is the potential's less what the bare slabs gain in DFT. That pair's bare substrate is then looked up in a table, made once beforehand, of the slabs that this library's calculations relaxed for the same cut of that face. The lowest in the same cell and on the same k-mesh is taken, unless one on another mesh, or in a smaller cell that tiles this one, is clearly lower. Any with more paired anions is passed over. The table's slab is run as it stands, in this cell and on this k-mesh, and here it's 0.81 J/m² lower than the search's own. So the work of separation, the substrate's bare levels and the dipole are that slab's. The bare film is the search's own, and may not be its lowest. The film is then joined to that slab again, as it is wherever under 0.5 J/m² of work is left. On that build the new cell ends 0.09 J/m² below the first, so it's reported, and its positions from the learned potential are that placing's. The single points of both bare slabs are then that build's too, as are the bulk runs that line the slabs up. HSE06's edges are from an earlier build, and keep the places that they have there against the middle of r²SCAN+rVV10's gap. Band edges are those of the unstrained bulk crystals in HSE06, plus any spin–orbit shift, lined up by the atoms' potentials in each slab's middle, and followed to the interface along any field there. The spin–orbit shifts of ZnGa₂Te₄ are from r²SCAN in VASP.", "check_against_measurements": {"summary": "The valence offsets were compared with published measurements on 103 pairs, whatever face was measured, and the conduction offsets on 40, many of them derived from measured gaps. They were 0.91 and 0.93 eV off (root mean square). Half of the valence offsets were within 0.38 eV, but 19 missed by over 1 eV, and the worst by 3.9 eV. Sorted afterwards, those with a face that is said to be made neutral by a partly filled plane, or with a warning of a field, did no better than predicting no change, and those with a gap of over 6 eV were about 1.2 eV off. The work and the dipole are unchecked. About a fifth of the library was added after this comparison: most of its magnets, ordered alloys and semimetals, every crystal of over 24 atoms, and those with Pr, Nd or a noble gas.", "properties": {"valence offset": {"bar": "missed, with a mean error in a change of 0.92 eV, against a bar of 0.35 and 1.76 for predicting no change", "least_change_taken_as_resolved": "0.95 eV"}, "conduction offset": {"bar": "missed, with a mean error in a change of 0.70 eV, against a bar of 0.35 and 1.42 for predicting no change", "least_change_taken_as_resolved": "0.95 eV"}}}, "known_limit": "Our DFT code often warns that a k-mesh, which is shifted off Γ, lacks the crystal's symmetry. For 107 bulk crystals with that warning, the HSE06 gaps were within 0.1 eV of VASP's. Its effect on the slabs is untested.", "warnings": ["Nothing tests how far the two crystals would react in time, or whether this interface could be grown. Other faces, endings or oxygen contents can give very different values."], "caution": "Some of these results are doubtful; see the notes after them.", "substrate": {"formula": "MgAl2O4", "space_group": "Fd-3m", "lattice_lengths_A": [8.062, 8.062, 8.062], "face": "(100)", "cells_in_the_ending": 1, "outer_planes_before_relaxing": "AlO₂, Mg at 1.1 Å, Al₂O₄ at 2.1 Å (the cut goes through a plane of Al₂O₄, and leaves it partly filled, with AlO₂)", "on_the_relaxed_bare_face": "each element's outermost atom lies at a depth of 0.0 Å for O, 1.0 Å for Al and 1.2 Å for Mg", "hse06_gap_eV": 7.27, "r2scan_rvv10_gap_without_spin_orbit_coupling_eV": 6.23, "spin_orbit_coupling_included": false, "bare_ionisation_energy_eV": 8.95, "bare_electron_affinity_eV": 1.68}, "film": {"formula": "ZnGa2Te4", "space_group": "I-4", "lattice_lengths_A": [5.977, 5.977, 11.822], "face": "(100)", "cells_in_the_ending": 1, "outer_planes_before_relaxing": "Te₂, ZnGa₂ at 1.6 Å, Te₄ at 3.1 Å (the cut goes through a plane of Te₄, and leaves it partly filled, with Te₂)", "on_the_relaxed_bare_face": "each element's outermost atom lies at a depth of 0.0 Å for Te, 1.5 Å for Ga and 2.0 Å for Zn", "note": "The lattice lengths are the unstrained crystal's, and the bare levels the strained film's.", "hse06_gap_eV": 1.54, "r2scan_rvv10_gap_without_spin_orbit_coupling_eV": 1.39, "spin_orbit_coupling_included": true, "bare_ionisation_energy_eV": 5.65, "bare_electron_affinity_eV": 4.11}, "fit": "1 cell of ZnGa₂Te₄(100) on 2 of MgAl₂O₄(100), with [010] along [011], in 65.0 Å² and 182 atoms; the film is strained by −3.6% and −4.6% in the plane and +4.0% along its normal", "values": {"valence_offset_eV": null, "conduction_offset_eV": null, "work_of_separation_J_per_m2": null, "shortest_distance_across_A": null, "interface_dipole_eV": null, "alignment": null}, "standard_errors": {"valence_offset_eV": null, "conduction_offset_eV": null, "work_of_separation_J_per_m2": null, "shortest_distance_across_A": null, "interface_dipole_eV": null}, "definitions": {"valence_offset_eV": "The film's valence edge less the substrate's.", "conduction_offset_eV": "The film's conduction edge less the substrate's.", "work_of_separation_J_per_m2": "The energy to part the interface into two relaxed slabs, with the film still strained.", "shortest_distance_across_A": "The shortest distance between an atom of the substrate and one of the film.", "interface_dipole_eV": "How far joining raises the film's levels against the substrate's, from where a common vacuum level puts them.", "standard_errors": "Rough allowances for tied endings or joined cells, a field in a slab, charge in r²SCAN's bands or a semimetal's gap on the k-mesh. They aren't statistical, and leave out the method's own error."}, "search": ["MgAl₂O₄ ends, before relaxing and in one cell of its face, in AlO₂, Mg at 1.1 Å, Al₂O₄ at 2.1 Å (the cut goes through a plane of Al₂O₄, and leaves it partly filled, with AlO₂)", "ZnGa₂Te₄ ends, before relaxing and in one cell of its face, in Te₂, ZnGa₂ at 1.6 Å, Te₄ at 3.1 Å (the cut goes through a plane of Te₄, and leaves it partly filled, with Te₂)"], "other_endings": [], "bonding": null, "structure": {"cell_A": [[5.7, 0.0, 0.0], [0.0, 11.401, 0.0], [0.0, 0.0, 60.48]], "symbols": "O Al O Mg O O Al Al O O Mg O O Al Al O O Mg O O Al Al O O Mg O O Al Al O O Mg O O Al Al O O Mg O O Al Al O O Mg O O Al Al O O Mg O O Al Al O O Mg O Al O O Al O Mg O O Al Al O O Mg O O Al Al O O Mg O O Al Al O O Mg O O Al Al O O Mg O O Al Al O O Mg O O Al Al O O Mg O O Al Al O O Mg O O Al Al O O Mg O Al O Te Te Zn Ga Ga Te Te Te Te Zn Ga Ga Te Te Te Te Zn Ga Ga Te Te Te Te Zn Ga Ga Te Te Te Te Zn Ga Ga Te Te Te Te Zn Ga Ga Te Te Te Te Zn Ga Ga Te Te Te Te Zn Ga Ga Te Te", "substrate_atoms": 126, "positions_from_the_learned_potential_A": [[1.28, 3.2, 7.05], [5.66, 3.94, 7.68], [4.09, 4.57, 7.6], [2.75, 3.1, 8.22], [5.61, 1.12, 9.3], [0.09, 4.37, 9.43], [4.18, 11.31, 9.33], [1.35, 0.05, 9.66], [2.71, 4.44, 9.67], [2.79, 1.27, 9.4], [0.01, 2.7, 10.47], [1.56, 0.08, 11.46], [4.09, 0.01, 11.34], [2.87, 1.45, 11.49], [2.83, 4.28, 11.51], [4.12, 2.85, 11.59], [1.57, 2.84, 11.61], [5.64, 11.4, 12.51], [2.85, 4.12, 13.4], [2.85, 1.58, 13.4], [1.43, 2.85, 13.51], [4.28, 2.85, 13.51], [0.0, 1.58, 13.62], [0.0, 4.12, 13.62], [2.85, 0.0, 14.52], [4.43, 2.85, 15.42], [1.27, 2.85, 15.42], [0.0, 4.28, 15.53], [0.0, 1.43, 15.53], [1.27, 0.0, 15.63], [4.43, 0.0, 15.63], [2.85, 2.85, 16.53], [0.0, 1.27, 17.43], [0.0, 4.43, 17.43], [4.28, 0.0, 17.54], [1.43, 0.0, 17.54], [2.85, 4.43, 17.65], [2.85, 1.27, 17.65], [0.0, 2.85, 18.55], [1.58, 0.0, 19.45], [4.12, 0.0, 19.45], [2.85, 1.43, 19.56], [2.85, 4.28, 19.56], [4.12, 2.85, 19.66], [1.58, 2.85, 19.66], [0.0, 0.04, 20.55], [2.85, 4.09, 21.48], [2.85, 1.58, 21.49], [1.39, 2.8, 21.59], [4.31, 2.8, 21.59], [0.0, 1.63, 21.57], [0.0, 4.18, 21.71], [2.85, 11.39, 22.51], [4.38, 2.93, 23.55], [1.32, 2.93, 23.55], [0.0, 4.32, 23.5], [4.34, 1.47, 24.71], [1.44, 11.19, 23.95], [4.26, 11.19, 23.95], [2.85, 3.84, 24.48], [0.0, 1.56, 25.7], [1.36, 1.47, 24.71], [2.85, 1.97, 25.42], [1.28, 8.9, 7.05], [5.66, 9.64, 7.68], [4.09, 10.27, 7.6], [2.75, 8.8, 8.22], [5.61, 6.82, 9.3], [0.09, 10.07, 9.43], [4.18, 5.61, 9.33], [1.35, 5.75, 9.66], [2.71, 10.14, 9.67], [2.79, 6.97, 9.4], [0.01, 8.4, 10.47], [1.56, 5.78, 11.46], [4.09, 5.71, 11.34], [2.87, 7.15, 11.49], [2.83, 9.98, 11.51], [4.12, 8.55, 11.59], [1.57, 8.54, 11.61], [5.64, 5.7, 12.51], [2.85, 9.82, 13.4], [2.85, 7.28, 13.4], [1.43, 8.55, 13.51], [4.28, 8.55, 13.51], [0.0, 7.28, 13.62], [0.0, 9.82, 13.62], [2.85, 5.7, 14.52], [4.43, 8.55, 15.42], [1.27, 8.55, 15.42], [0.0, 9.98, 15.53], [0.0, 7.13, 15.53], [1.27, 5.7, 15.63], [4.43, 5.7, 15.63], [2.85, 8.55, 16.53], [0.0, 6.97, 17.43], [0.0, 10.13, 17.43], [4.28, 5.7, 17.54], [1.43, 5.7, 17.54], [2.85, 10.13, 17.65], [2.85, 6.97, 17.65], [0.0, 8.55, 18.55], [1.58, 5.7, 19.45], [4.12, 5.7, 19.45], [2.85, 7.13, 19.56], [2.85, 9.98, 19.56], [4.12, 8.55, 19.66], [1.58, 8.55, 19.66], [0.0, 5.74, 20.55], [2.85, 9.79, 21.48], [2.85, 7.28, 21.49], [1.39, 8.5, 21.59], [4.31, 8.5, 21.59], [0.0, 7.33, 21.57], [0.0, 9.88, 21.71], [2.85, 5.69, 22.51], [4.38, 8.63, 23.55], [1.32, 8.63, 23.55], [0.0, 10.02, 23.5], [4.34, 7.17, 24.71], [1.44, 5.49, 23.95], [4.26, 5.49, 23.95], [2.85, 9.54, 24.48], [0.0, 7.26, 25.7], [1.36, 7.17, 24.71], [2.85, 7.67, 25.42], [3.76, 5.54, 53.43], [1.05, 8.73, 53.34], [4.91, 4.71, 51.38], [5.61, 9.61, 51.29], [2.43, 7.07, 51.89], [1.12, 0.2, 50.21], [3.72, 2.75, 50.16], [3.85, 8.37, 49.98], [0.94, 5.94, 49.96], [2.42, 10.01, 48.53], [2.41, 4.32, 48.53], [5.27, 1.46, 48.51], [3.97, 5.84, 47.08], [0.88, 8.47, 47.05], [1.12, 2.77, 46.89], [3.73, 0.14, 46.87], [5.27, 4.29, 45.42], [5.28, 10.02, 45.42], [2.43, 7.15, 45.42], [1.12, 0.14, 43.97], [3.73, 2.77, 43.94], [3.97, 8.47, 43.79], [0.88, 5.84, 43.76], [2.42, 9.99, 42.31], [2.43, 4.32, 42.31], [5.28, 1.45, 42.31], [3.97, 5.84, 40.86], [0.88, 8.47, 40.84], [1.12, 2.77, 40.68], [3.73, 0.14, 40.66], [5.27, 4.29, 39.2], [5.28, 10.02, 39.2], [2.43, 7.15, 39.2], [1.12, 0.14, 37.75], [3.73, 2.77, 37.73], [3.97, 8.47, 37.57], [0.88, 5.84, 37.55], [2.42, 9.99, 36.09], [2.43, 4.32, 36.09], [5.28, 1.45, 36.1], [3.97, 5.84, 34.65], [0.88, 8.47, 34.62], [1.12, 2.77, 34.46], [3.73, 0.14, 34.44], [5.27, 4.31, 32.98], [5.29, 10.02, 32.97], [2.43, 7.15, 33.01], [1.05, 0.25, 31.57], [3.85, 2.67, 31.52], [3.97, 8.45, 31.35], [0.88, 5.9, 31.3], [2.76, 10.42, 30.14], [2.09, 3.9, 30.22], [5.27, 1.36, 29.61], [0.94, 3.04, 28.18], [3.97, 11.21, 28.09]], "relaxed_positions_A": [[1.28, 3.2, 7.05], [5.66, 3.94, 7.68], [4.09, 4.57, 7.6], [2.75, 3.1, 8.22], [5.61, 1.12, 9.3], [0.09, 4.37, 9.43], [4.18, 11.31, 9.33], [1.35, 0.05, 9.66], [2.71, 4.44, 9.67], [2.79, 1.27, 9.4], [0.01, 2.7, 10.47], [1.56, 0.08, 11.46], [4.09, 0.01, 11.34], [2.87, 1.45, 11.49], [2.83, 4.28, 11.51], [4.12, 2.85, 11.59], [1.57, 2.84, 11.61], [5.64, 11.4, 12.51], [2.85, 4.12, 13.4], [2.85, 1.58, 13.4], [1.43, 2.85, 13.51], [4.28, 2.85, 13.51], [0.0, 1.58, 13.62], [0.0, 4.12, 13.62], [2.85, 0.0, 14.52], [4.43, 2.85, 15.42], [1.27, 2.85, 15.42], [0.0, 4.28, 15.53], [0.0, 1.43, 15.53], [1.27, 0.0, 15.63], [4.43, 0.0, 15.63], [2.85, 2.85, 16.53], [0.0, 1.27, 17.43], [0.0, 4.43, 17.43], [4.28, 0.0, 17.54], [1.43, 0.0, 17.54], [2.85, 4.43, 17.65], [2.85, 1.27, 17.65], [0.0, 2.85, 18.55], [1.58, 0.0, 19.45], [4.12, 0.0, 19.45], [2.85, 1.43, 19.56], [2.85, 4.28, 19.56], [4.12, 2.85, 19.66], [1.58, 2.85, 19.66], [0.0, 0.04, 20.55], [2.85, 4.1, 21.48], [2.85, 1.58, 21.49], [1.39, 2.8, 21.59], [4.31, 2.8, 21.59], [0.0, 1.64, 21.57], [0.0, 4.19, 21.71], [2.86, 11.39, 22.51], [4.39, 2.94, 23.55], [1.32, 2.94, 23.55], [0.0, 4.34, 23.5], [4.34, 1.47, 24.7], [1.44, 11.2, 23.95], [4.27, 11.21, 23.94], [2.85, 3.85, 24.48], [0.01, 1.56, 25.69], [1.37, 1.47, 24.69], [2.85, 1.99, 25.4], [1.28, 8.9, 7.05], [5.66, 9.64, 7.68], [4.09, 10.27, 7.6], [2.75, 8.8, 8.22], [5.61, 6.82, 9.3], [0.09, 10.07, 9.43], [4.18, 5.61, 9.33], [1.35, 5.75, 9.66], [2.71, 10.14, 9.67], [2.79, 6.97, 9.4], [0.01, 8.4, 10.47], [1.56, 5.78, 11.46], [4.09, 5.71, 11.34], [2.87, 7.15, 11.49], [2.83, 9.98, 11.51], [4.12, 8.55, 11.59], [1.57, 8.54, 11.61], [5.64, 5.7, 12.51], [2.85, 9.82, 13.4], [2.85, 7.28, 13.4], [1.43, 8.55, 13.51], [4.28, 8.55, 13.51], [0.0, 7.28, 13.62], [0.0, 9.82, 13.62], [2.85, 5.7, 14.52], [4.43, 8.55, 15.42], [1.27, 8.55, 15.42], [0.0, 9.98, 15.53], [0.0, 7.13, 15.53], [1.27, 5.7, 15.63], [4.43, 5.7, 15.63], [2.85, 8.55, 16.53], [0.0, 6.97, 17.43], [0.0, 10.13, 17.43], [4.28, 5.7, 17.54], [1.43, 5.7, 17.54], [2.85, 10.13, 17.65], [2.85, 6.97, 17.65], [0.0, 8.55, 18.55], [1.58, 5.7, 19.45], [4.12, 5.7, 19.45], [2.85, 7.13, 19.56], [2.85, 9.98, 19.56], [4.12, 8.55, 19.66], [1.58, 8.55, 19.66], [0.0, 5.75, 20.55], [2.85, 9.79, 21.48], [2.85, 7.28, 21.49], [1.4, 8.51, 21.6], [4.31, 8.51, 21.6], [0.0, 7.34, 21.58], [0.0, 9.88, 21.72], [2.85, 5.7, 22.51], [4.38, 8.64, 23.57], [1.33, 8.64, 23.57], [0.01, 10.03, 23.51], [4.35, 7.17, 24.73], [1.44, 5.5, 23.95], [4.26, 5.5, 23.95], [2.86, 9.56, 24.55], [0.01, 7.25, 25.71], [1.36, 7.17, 24.72], [2.85, 7.66, 25.45], [3.73, 5.52, 53.36], [1.02, 8.71, 53.27], [4.89, 4.69, 51.3], [5.59, 9.59, 51.22], [2.41, 7.05, 51.82], [1.1, 0.18, 50.14], [3.69, 2.73, 50.09], [3.82, 8.34, 49.91], [0.92, 5.92, 49.89], [2.4, 9.99, 48.45], [2.38, 4.3, 48.46], [5.25, 1.44, 48.43], [3.94, 5.82, 47.0], [0.85, 8.45, 46.98], [1.1, 2.75, 46.82], [3.71, 0.12, 46.8], [5.25, 4.27, 45.34], [5.25, 10.0, 45.34], [2.4, 7.13, 45.34], [1.09, 0.12, 43.89], [3.7, 2.75, 43.87], [3.95, 8.45, 43.71], [0.86, 5.82, 43.69], [2.4, 9.97, 42.24], [2.4, 4.3, 42.24], [5.25, 1.43, 42.24], [3.94, 5.82, 40.79], [0.85, 8.45, 40.76], [1.1, 2.75, 40.6], [3.71, 0.12, 40.58], [5.25, 4.27, 39.13], [5.25, 10.0, 39.13], [2.4, 7.13, 39.13], [1.09, 0.12, 37.68], [3.7, 2.75, 37.66], [3.95, 8.45, 37.5], [0.86, 5.82, 37.47], [2.4, 9.97, 36.02], [2.4, 4.3, 36.02], [5.25, 1.43, 36.02], [3.94, 5.82, 34.57], [0.85, 8.45, 34.55], [1.1, 2.75, 34.39], [3.71, 0.12, 34.37], [5.24, 4.28, 32.9], [5.27, 10.01, 32.9], [2.4, 7.13, 32.95], [0.99, 0.23, 31.43], [3.84, 2.63, 31.41], [3.94, 8.42, 31.29], [0.85, 5.89, 31.25], [2.7, 10.34, 30.05], [2.02, 3.88, 30.18], [5.21, 1.33, 29.44], [0.93, 3.03, 28.09], [3.98, 11.01, 27.99]], "largest_force_eV_per_A": 0.024}, "notes_on_the_results": {"warnings": ["MgAl₂O₄'s bare levels, and so the dipole, are those of its partly filled plane, and may be far from a real surface's. So may the line-up, where the crystals hardly bond.", "ZnGa₂Te₄'s bare levels, and so the dipole, are those of its partly filled plane, and may be far from a real surface's. So may the line-up, where the crystals hardly bond.", "The joined cell has rearranged, moving an atom of O in MgAl₂O₄ by 2.8 Å, and another search could end elsewhere.", "Alone, the slab of MgAl₂O₄ has rearranged, moving an atom of O by 2.8 Å, much as in the joined cell. Its bare levels are that slab's, and the work is measured against it.", "The two joined cells are within 0.1 J/m² of each other, so either may form. The standard errors allow half of the differences between their values.", "The comparison with measurements had each search's own bare slabs and joined cell, so it doesn't test a work that is found this way."], "why_null": "Values of valence_offset_eV, conduction_offset_eV, work_of_separation_J_per_m2, shortest_distance_across_A, interface_dipole_eV, alignment and bonding that aren't known to be sound are left out."}, "run_times": ["structure search with the learned potential PET-MAD and D3 (182 atoms): 753 s on 16 vCPUs (AMD EPYC).", "r²SCAN+rVV10 potentials and edges of a bulk crystal in our DFT code, 2 runs (7 to 14 atoms): 4 to 7 s each on 16 vCPUs (AMD EPYC).", "HSE06 band edges of a bulk crystal in our DFT code, 2 runs (7 to 14 atoms): 11 to 13 s each on 16 vCPUs (AMD EPYC, Intel Xeon).", "r²SCAN+rVV10 relaxation of a slab in our DFT code, 3 runs (56 to 182 atoms): 127 to 937 s each on 16 vCPUs (Intel Xeon).", "r²SCAN+rVV10 single point of a slab in our DFT code, 3 runs (56 to 182 atoms): 64 to 331 s each on 16 vCPUs (Intel Xeon).", "r²SCAN+rVV10 single point of the table's slab in our DFT code (126 atoms): 47 s on 16 vCPUs (Intel Xeon).", "r²SCAN+rVV10 single point of a slab in our DFT code, 2 runs (182 atoms): 224 to 449 s each on 16 vCPUs (Intel Xeon).", "r²SCAN+rVV10 single point of a slab in our DFT code, 2 runs (56 to 126 atoms): 44 to 116 s each on 8 vCPUs (AMD EPYC, Intel Xeon).", "potentials and band edges of a bulk crystal in our DFT code, in r²SCAN+rVV10, 2 runs (7 to 14 atoms): 7 to 9 s each on 16 vCPUs (AMD EPYC).", "search of a film's placings with the learned potential PET-MAD and D3 (182 atoms): 93 s on 16 vCPUs (AMD EPYC).", "r²SCAN+rVV10 relaxation of a slab in our DFT code (182 atoms): 171 s on 32 vCPUs (AMD EPYC).", "HSE06 band edges of MgAl₂O₄, at listed points and over the zone, in our DFT code (14 atoms): 17 s on 16 vCPUs (AMD EPYC).", "HSE06 band edges of ZnGa₂Te₄, at listed points and over the zone, in our DFT code (7 atoms): 18 s on 16 vCPUs (Intel Xeon)."]}